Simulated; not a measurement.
{"formula": "Y4TiRh5", "space_group": "P4/mmm", "property": "plasma frequency and Fermi velocity", "method": {"name": "r²SCAN", "program": "The DFT code and BoltzTraP2 26.3.1", "known_error": "In our tests on 28 metals, its plasma frequencies missed the measured ones by 13% in the median and were mostly too high, most of all in the magnets Fe and FeSn, at 1.7 and 2.6 times the measured."}, "notes": ["BoltzTraP2 interpolated the bands from 13120 irreducible k-points. The sums over the Fermi surface are at 300 K, without spin–orbit coupling. The plasma frequency is Drude's, unscreened. All electrons are taken to have one mean free path λ, which isn't calculated. Correlations that make electrons heavier are left out."], "structure": {"cell": {"a": 3.29, "c": 17.423}, "sites": [["Y", "2g", 0, 0, 0.1925], ["Y", "2g", 0, 0, 0.3974], ["Ti", "1a", 0, 0, 0], ["Rh", "1d", 0.5, 0.5, 0.5], ["Rh", "2h", 0.5, 0.5, 0.0809], ["Rh", "2h", 0.5, 0.5, 0.2932]], "relaxed_in": "r²SCAN", "starting_structure": "a guess, made by putting other elements into a known structure and scaling its cell"}, "values": {"plasma_frequency_eV": 3.86, "rms_fermi_velocity_1e5_m_per_s": 4.38, "resistivity_times_mean_free_path_1e-16_ohm_m2": 15.8, "lowest_plasma_frequency_eV": 3.72, "highest_plasma_frequency_eV": 4.12, "resistivity_times_mean_free_path_along_best_axis_1e-16_ohm_m2": 13.2, "resistivity_times_mean_free_path_along_worst_axis_1e-16_ohm_m2": 17.4}, "ground_state": {"method": "r²SCAN", "program": "dft", "energy_above_hull_meV_per_atom": 44, "magnetic_order": "none"}, "notes_on_the_results": {"notes": ["The plasma frequency is 3.72 eV in the ab plane and 4.12 along c, with a root mean square of 3.86. On their own k-mesh, these sums have 0.56 states per eV and atom at the Fermi level.", "The resistivity times λ is 17.4 × 10⁻¹⁶ Ω m² in the ab plane and 13.2 along c, with a harmonic mean of 15.8."]}, "run_times": {"this_property": ["r²SCAN single point with band energies (10 atoms, 288 k-points, bands at 56 k-points): 20 s on 4 vCPUs (AMD EPYC).", "r²SCAN single point with band energies, 28 runs (10 atoms, 288 k-points): from 10 s (bands at 128 k-points) to 31 s (bands at 1,093 k-points) on 16 vCPUs (AMD EPYC), summing to 11 min.", "BoltzTraP2, band interpolation and Boltzmann transport, 5 runs (10 atoms): from 8 s (11 bands, 56 irreducible k-points) to 34 s (11 bands, 1,848 irreducible k-points) on 4 vCPUs (AMD EPYC), summing to 75 s.", "BoltzTraP2, band interpolation and Boltzmann transport, 2 runs (10 atoms, 11 bands): 2.0 min (4,965 irreducible k-points) and 16 min (13,120 irreducible k-points) on 32 vCPUs (Intel Xeon).", "Together these used 13 vCPU-hours."]}}